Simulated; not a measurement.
{"film": "amorphous Ga–Zn oxide (Ga:Zn = 1:1)", "defect": "an oxygen vacancy", "series": "Oxygen vacancies in amorphous Ga–Zn oxide (Ga:Zn = 1:1), from site to site", "method": "Plane-wave PAW DFT in our DFT code, at the one k-point (¼, ¼, ¼) and at the film's own fixed lattice. r²SCAN found the structures, with the middle of a smooth cutoff at 330 eV in the searches and then at 540 eV. HSE06, DD-PBE0 and HISS are single points at those structures, at 510 eV. DD-PBE0 has 1/ε∞ = 0.306 of exact exchange, by the film's calculated ε∞, and HISS is a double range-separated hybrid. An even number of electrons was relaxed without spin, and then tested for a lower magnetic state in r²SCAN, but in the hybrids only at saddles with a narrow gap. \"HSE06, relaxed\" is no single point, but has each structure converged again in HSE06. At each charge DFT relaxed starting structures about the site, and for a full shell that stayed there a learned potential proposed more. The lowest form at the site was taken, which needn't be the lowest in the cell. Where hops were searched, it then settled, step by step, into any lower minimum that it reaches with its electrons kept, either over less than 0.2 eV or, if that minimum is no hop away, by a way no higher than its lowest hop. Values are for the settled form unless they say otherwise. A vacancy lies at that O site of the perfect film which is left over when all O are matched to those by the least movement, so it can move while trapped electrons stay on some of the same metals. An ionised one often settles at another site, and its main level then includes that move. Annealing, which wasn't done, would let an ionised one find lower sites and the glass close up further about it, and so raise its levels. A hop moves an O or H by over 1.5 Å to another site, or changes what an H is bonded to. It keeps any trapped electrons at every minimum and saddle on its way, and in r²SCAN has a barrier back of at least 0.15 eV. Its barrier is r²SCAN's highest saddle over the start, with no zero-point energy or correction for images. Where it has several, those within 0.1 eV of that one were tested too, and some lower ones, as where its prefactor is large. Its rate adds the waiting time over any of them that lengthens the wait by a quarter or more in some method. An untested one may still be the slowest. A rate is along that one way, and counts no time in any minimum but the start. A hop's end may fall further. A single hop may be undone, so these aren't the activation energies of diffusion. Climbing-image nudged elastic bands (NEBs) ran towards the likeliest neighbouring minima. A saddle was sought at each hump, and any that converged was relaxed down both sides, until saddles, or NEBs with no hump, joined the two ends, or a few rounds had run. The lowest hops found are given, with each sort of end in turn. Rates are from harmonic transition-state theory with quantum modes and no thermal expansion, times Skodje and Truhlar's tunnelling factor for a parabolic barrier. A prefactor is one saddle's rate divided by exp(−barrier/kT), so it includes the zero-point energy, which the barrier leaves out. Every method's rate has r²SCAN's prefactor, in which any other mode within 15 cm⁻¹ of zero counts as 15. The modes are the whole cell's, at the lower cutoff. Structures and charges are r²SCAN's. In, Ga and Zn count as bonded to O within 2.65, 2.35 and 2.5 Å, and to H within 2.45, 2.2 and 2.25. A bond to O is broken or made if it passes that by 0.15 Å on both sides. Coordinates are in Å from the O, the vacant site, the H or the middle of two H.", "film's_making": "The film is modelled by 8 cubic, periodic and stoichiometric cells of 162 atoms, with no surface and no hydrogen of their own. A learned potential cooled each from a melt, at 10 K/ps from 1,900 to 700 K, at no pressure. r²SCAN relaxed the cells to zero pressure, though a cube keeps a shear stress of about 1 GPa, and aged them: it put a vacancy (neutral, and +2) or a proton at each O, or a hydride beside each metal atom, relaxed, undid that and relaxed again, and kept any form that was over 0.04 eV lower with no O–O or metal–metal bond. A wider search can still find lower ones. A sputtered or ALD film isn't made so, and its structure may differ.", "known_errors": "At 34 sites r²SCAN's search was repeated with twice the effort and another seed. Of their 50 lowest barriers, 37 stayed within 0.05 eV. The rest moved by a median of 24%, and three several-fold, mostly as the defect began in another form. At the full cutoff and with opposite finite differences, 12 hops' r²SCAN prefactors moved by 0.08 of a decade (root mean square; 20%), but the harmonic approximation itself wasn't tested. Converged again in cells eight times as large, in r²SCAN at the lower cutoff, 61 barriers moved by 0.10 eV (root mean square; 12% of their mean), and most where the defect rearranges the film widely. Nine more had saddles whose filled level lay over r²SCAN's conduction edge or within 0.3 eV of it, and at least four of those ionised. Even with their electrons kept at the defect, the nine fell by 25% on average (17% in HSE06 at those structures), and two by over 75%. At the same structures, 31 r²SCAN barriers differed in VASP by 0.05 eV (root mean square; 6%). Against the RPA at the same structures, 36 barriers of defects with H were on average 12% lower in r²SCAN, and 7 to 8% in HSE06 and DD-PBE0, while HISS's scattered by 12%. For 24 of bare vacancies, the root mean square difference was 5% in HSE06 and DD-PBE0, 10% in r²SCAN and 14% in HISS. ", "lab_check": "We found no measured barrier or rate that is known to be this defect's, so these values are unchecked. Models of films' anneals and transistors' drift that were built on like calculations have missed their tests against measurements.", "cell": {"atoms": "Ga36 Zn36 O90", "side_Å": 12.64, "film's_density_g/cm³": 5.17}, "site": "cell 4, site 82 (Ga2Zn), an O that was chosen at random, apart from its cell's others", "charges": [{"charge": "+2", "start": {"vacant_O_site_in_the_perfect_film": {"its_metals_(and_how_many_O_each_has)": "Ga at 1.82 Å (4 O), Ga at 1.84 Å (4 O), Zn at 1.93 Å (4 O)", "Bader_charge_e": -1.32, "electron's_potential_energy_over_the_mean_at_O_eV": -0.01}}, "search": "11 relaxations at neighbouring places, 35 NEBs and 33 saddles", "hops": [{"hop": "the vacancy moves", "saddles_on_the_way": 1, "film's_change": {"furthest_move": "O by 1.74 Å", "move_over_0.5_Å": "8 O, 3 Zn and 2 Ga", "bonds_broken": "2 Ga–O and 4 Zn–O", "bonds_made": "1 Ga–O and 3 Zn–O"}, "saddle": {"its_unstable_mode_moves_most": "O", "moving_O's_metals": "Ga at 1.76 Å (4 O), Zn at 1.76 Å (4 O)", "atoms_within_3.5_Å_of_the_moving_O_xyz": "O 0.00 0.00 0.00; Ga 0.69 -1.37 0.86; Zn -0.51 0.27 -1.66; O 0.40 -0.45 2.53; O 0.06 2.48 1.37; O -0.66 -2.58 1.30; O -2.38 1.16 -1.34; Ga 1.20 2.84 0.01; O 1.82 -1.28 -2.14; O 0.26 2.64 -1.58; Ga 0.65 1.37 2.79; Zn -1.58 -1.35 2.49; O 2.26 -2.33 0.69; Zn -3.26 1.00 0.37; O -0.07 0.51 -3.44", "imaginary_wavenumber_cm⁻¹": 72}, "end": {"metals_about_the_emptied_site": "GaZn2"}, "end_over_the_start_eV": {"r²SCAN": -0.01, "HSE06": 0.0, "DD-PBE0": 0.03, "HISS": 0.03, "HSE06, relaxed": 0.0}, "barrier_eV": {"r²SCAN": 0.64, "HSE06": 0.68, "DD-PBE0": 0.67, "HISS": 0.59, "HSE06, relaxed": 0.68}, "barrier's_range_across_methods": {"eV": 0.09, "percent_of_their_mean": 14}, "zero-point_change_eV": 0.05, "rates": {"100 °C": {"prefactor_THz": 0.18, "log10_of_the_rate_per_second": {"r²SCAN": 2.6, "HSE06": 2.1, "DD-PBE0": 2.2, "HISS": 3.3, "HSE06, relaxed": 2.1}, "range_in_decades": 1.3}, "250 °C": {"prefactor_THz": 0.23, "log10_of_the_rate_per_second": {"r²SCAN": 5.2, "HSE06": 4.8, "DD-PBE0": 4.9, "HISS": 5.7, "HSE06, relaxed": 4.8}, "range_in_decades": 0.9}, "400 °C": {"prefactor_THz": 0.26, "log10_of_the_rate_per_second": {"r²SCAN": 6.6, "HSE06": 6.3, "DD-PBE0": 6.4, "HISS": 7.0, "HSE06, relaxed": 6.3}, "range_in_decades": 0.7}}}, {"hop": "the vacancy moves", "saddles_on_the_way": 7, "at_the_highest": "a rearrangement on the way", "film's_change": {"furthest_move": "O by 2.31 Å", "move_over_0.5_Å": "5 O, 6 Zn and 4 Ga", "bonds_broken": "3 Ga–O and 6 Zn–O", "bonds_made": "2 Ga–O and 6 Zn–O"}, "saddle": {"its_unstable_mode_moves_most": "Ga", "moving_O's_metals": "Ga at 1.82 Å (4 O), Ga at 1.84 Å (4 O)", "atoms_within_3.5_Å_of_the_moving_O_xyz": "O 0.00 0.00 0.00; Ga 1.17 0.63 -1.25; Ga 0.40 0.97 1.51; Ga 0.08 -2.58 0.27; O -0.78 -2.03 1.74; Zn -2.36 -1.12 1.33; O -0.86 -2.48 -1.33; O 2.15 1.97 -0.53; O 0.16 1.12 -2.75; O 2.11 0.55 2.03; O 0.19 2.78 1.10; O -0.66 0.55 2.93; Zn -1.18 2.29 -1.64; O 2.14 -0.67 -2.13; Zn 0.38 -1.71 -2.76; O 1.83 -2.84 0.02; O -2.44 0.95 -2.23; O -3.31 -0.95 -0.31", "imaginary_wavenumber_cm⁻¹": 122}, "end": {"metals_about_the_emptied_site": "Ga2Zn"}, "end_over_the_start_eV": {"r²SCAN": 0.28, "HSE06": 0.3, "DD-PBE0": 0.39, "HISS": 0.56, "HSE06, relaxed": 0.3}, "barrier_eV": {"r²SCAN": 0.95, "HSE06": 1.07, "DD-PBE0": 1.22, "HISS": 1.46, "HSE06, relaxed": 1.07}, "barrier's_range_across_methods": {"eV": 0.51, "percent_of_their_mean": 44}, "zero-point_change_eV": -0.13, "other_saddles_that_slow_it": [{"over_r²SCAN's_highest_eV": {"r²SCAN": -0.08, "HSE06": -0.12, "DD-PBE0": -0.13, "HISS": -0.12}, "imaginary_wavenumber_cm⁻¹": 116, "zero-point_change_eV": -0.13, "prefactor_THz": {"100 °C": 880.0, "250 °C": 490.0, "400 °C": 380.0}}, {"over_r²SCAN's_highest_eV": {"r²SCAN": -0.29, "HSE06": -0.41, "DD-PBE0": -0.59, "HISS": -0.96}, "imaginary_wavenumber_cm⁻¹": 96, "zero-point_change_eV": 0.02, "prefactor_THz": {"100 °C": 1.5, "250 °C": 1.8, "400 °C": 2.0}}], "rates": {"100 °C": {"prefactor_THz": 1600.0, "log10_of_the_rate_per_second": {"r²SCAN": 2.3, "HSE06": 0.8, "DD-PBE0": -1.3, "HISS": -4.5, "HSE06, relaxed": 0.7}, "range_in_decades": 6.8}, "250 °C": {"prefactor_THz": 880.0, "log10_of_the_rate_per_second": {"r²SCAN": 5.5, "HSE06": 4.6, "DD-PBE0": 3.1, "HISS": 0.9, "HSE06, relaxed": 4.6}, "range_in_decades": 4.6}, "400 °C": {"prefactor_THz": 680.0, "log10_of_the_rate_per_second": {"r²SCAN": 7.1, "HSE06": 6.7, "DD-PBE0": 5.6, "HISS": 3.8, "HSE06, relaxed": 6.6}, "range_in_decades": 3.3}}, "notes": ["Its rates count the other saddles given too, while the barrier and the prefactor beside them are those of r²SCAN's highest alone. A height over it is from single points at both saddles, as the search left them, with spin tested only at a narrow gap. Relaxed HSE06 takes HSE06's."]}, {"hop": "the vacancy moves", "saddles_on_the_way": 8, "film's_change": {"furthest_move": "O by 2.56 Å", "move_over_0.5_Å": "8 O, 6 Ga and 9 Zn", "bonds_broken": "6 Ga–O and 8 Zn–O", "bonds_made": "7 Ga–O and 8 Zn–O"}, "saddle": {"its_unstable_mode_moves_most": "O", "moving_O's_metals": "Ga at 1.79 Å (4 O), Zn at 1.92 Å (4 O), Ga at 2.01 Å (5 O)", "atoms_within_3.5_Å_of_the_moving_O_xyz": "O 0.00 0.00 0.00; Ga 0.58 0.93 1.42; Zn -1.74 -0.47 -0.67; Ga 0.81 -0.35 -1.81; Ga -0.28 -2.02 1.61; O -0.94 -0.15 -2.42; O 0.15 -0.49 2.64; O 1.21 -2.05 -1.31; O -1.52 -2.33 0.11; O 2.35 1.23 1.13; O 1.94 1.13 -1.98; O -0.24 2.30 2.26; O -3.41 0.38 -0.31", "imaginary_wavenumber_cm⁻¹": 91}, "end": {"metals_about_the_emptied_site": "Ga2Zn"}, "end_over_the_start_eV": {"r²SCAN": 1.27, "HSE06": 1.25, "DD-PBE0": 1.3, "HISS": 1.42, "HSE06, relaxed": 1.24}, "barrier_eV": {"r²SCAN": 1.64, "HSE06": 1.68, "DD-PBE0": 1.78, "HISS": 2.01, "HSE06, relaxed": 1.68}, "barrier's_range_across_methods": {"eV": 0.37, "percent_of_their_mean": 21}, "zero-point_change_eV": -0.07, "rates": {"100 °C": {"prefactor_THz": 96.0, "log10_of_the_rate_per_second": {"r²SCAN": -8.2, "HSE06": -8.7, "DD-PBE0": -10.1, "HISS": -13.1, "HSE06, relaxed": -8.8}, "range_in_decades": 4.9}, "250 °C": {"prefactor_THz": 69.0, "log10_of_the_rate_per_second": {"r²SCAN": -2.0, "HSE06": -2.4, "DD-PBE0": -3.3, "HISS": -5.5, "HSE06, relaxed": -2.4}, "range_in_decades": 3.5}, "400 °C": {"prefactor_THz": 60.0, "log10_of_the_rate_per_second": {"r²SCAN": 1.5, "HSE06": 1.2, "DD-PBE0": 0.4, "HISS": -1.2, "HSE06, relaxed": 1.2}, "range_in_decades": 2.7}}}]}, {"charge": "0", "start": {"vacant_O_site_in_the_perfect_film": {"its_metals_(and_how_many_O_each_has)": "Ga at 1.82 Å (4 O), Ga at 1.84 Å (4 O), Zn at 1.93 Å (4 O)", "Bader_charge_e": -1.32, "electron's_potential_energy_over_the_mean_at_O_eV": -0.01}, "trapped_electrons": {"of_the_highest_filled_level": "Ga with 3 O has 22% (and gains 0.74 e), Zn with 3 O has 20% (and gains 0.45 e)", "closest_of_those_metals": "Ga–Zn at 2.40 Å, against 3.21 in the perfect film"}}, "search": "12 relaxations at neighbouring places, 32 NEBs and 37 saddles", "ionising": "It can give electrons to the conduction band. In r²SCAN the lowest such way found has its top 0.86 eV over the start. That is only an upper bound, and has no rate, since the band lies well over its true edge at this k-point. That way is lower than any hop that was found at this charge, so in r²SCAN it would probably ionise first.", "hops": [{"hop": "the vacancy moves", "saddles_on_the_way": 3, "film's_change": {"furthest_move": "O by 2.56 Å", "move_over_0.5_Å": "3 O, 2 Ga and 1 Zn", "bonds_broken": "2 Ga–O and 3 Zn–O", "bonds_made": "2 Ga–O and 3 Zn–O"}, "saddle": {"its_unstable_mode_moves_most": "O", "moving_O's_metals": "Ga at 1.94 Å (4 O), Ga at 2.06 Å (4 O), Ga at 2.11 Å (4 O), Zn at 2.35 Å (4 O), Zn at 2.38 Å (4 O)", "atoms_within_3.5_Å_of_the_moving_O_xyz": "O 0.00 0.00 0.00; Ga -0.15 1.88 0.48; Ga -0.79 -1.09 1.56; Ga 0.38 0.10 -2.07; Zn 2.00 -1.22 -0.25; Zn -2.33 -0.17 -0.43; O -1.43 -0.19 -2.24; O 0.84 -2.12 1.40; O 1.60 2.33 0.66; O -1.12 2.68 -0.90; O 1.30 1.73 -2.24; O -0.59 -0.17 3.13; Zn -1.42 -2.28 -1.80; O -1.23 2.36 1.88", "imaginary_wavenumber_cm⁻¹": 332}, "end": {"trapped_electrons": {"of_the_highest_filled_level": "Zn with 2 O has 22% (and gains 0.46 e), Ga with 3 O has 21% (and gains 0.69 e)", "closest_of_those_metals": "Zn–Ga at 2.34 Å, against 3.06 in the perfect film"}, "metals_about_the_emptied_site": "GaZn2"}, "end_over_the_start_eV": {"r²SCAN": -0.07, "HSE06": -0.1, "DD-PBE0": -0.1, "HISS": -0.09, "HSE06, relaxed": -0.1}, "barrier_eV": {"r²SCAN": 1.98, "HSE06": 2.21, "DD-PBE0": 2.44, "HISS": 2.79, "HSE06, relaxed": 2.21}, "barrier's_range_across_methods": {"eV": 0.81, "percent_of_their_mean": 35}, "zero-point_change_eV": -0.12, "rates": {"100 °C": {"prefactor_THz": 3800.0, "log10_of_the_rate_per_second": {"HSE06": -14.3, "DD-PBE0": -17.3, "HISS": -22.2, "HSE06, relaxed": -14.3}, "range_in_decades": 7.9}, "250 °C": {"prefactor_THz": 2300.0, "log10_of_the_rate_per_second": {"HSE06": -5.9, "DD-PBE0": -8.1, "HISS": -11.6, "HSE06, relaxed": -5.9}, "range_in_decades": 5.6}, "400 °C": {"prefactor_THz": 1800.0, "log10_of_the_rate_per_second": {"HSE06": -1.3, "DD-PBE0": -3.0, "HISS": -5.7, "HSE06, relaxed": -1.3}, "range_in_decades": 4.4}}, "notes": ["At the saddle, in r²SCAN, the highest filled level lies over the conduction edge or within 0.3 eV of it, so in a larger cell the band may take its electrons.", "At the saddle, in DD-PBE0 and HISS, two electrons are unpaired, though the structure was found without spin.", "Its prefactor is unusually large, as the modes are much softer at the saddle. The harmonic rate may be too high, or another of its saddles may limit it."]}], "notes": ["Its first way out only rearranged the O about it, while its electrons stayed on the same two metals. The search went on past such minima, and counted them as its own site."]}], "note_on_the_runs": "A run of rough relaxations has up to four, with the time of all and the steps of the longest.", "run_times": ["rough r²SCAN relaxations of a search, in our DFT code, 6 runs (161 atoms): 334 to 1,186 s each on 4 vCPUs (AMD EPYC, Intel Xeon).", "rough r²SCAN bands, with their saddles and descents, in our DFT code, 60 runs (161 atoms): 213 to 4,917 s each on 4 vCPUs (AMD EPYC, Intel Xeon).", "r²SCAN saddle search and single point, in our DFT code, 5 runs (161 atoms): 164 to 462 s each on 8 vCPUs (AMD EPYC, Intel Xeon).", "single points in HSE06, DD-PBE0, HISS, with the search for lower states, in our DFT code, 6 runs (161 atoms): 551 to 1,278 s each on 16 vCPUs (AMD EPYC, Intel Xeon).", "HSE06 saddle search and single point, in our DFT code, 3 runs (161 atoms): 496 to 1,083 s each on 16 vCPUs (AMD EPYC, Intel Xeon).", "r²SCAN relaxation and single point, in our DFT code, 4 runs (161 atoms): 139 to 331 s each on 8 vCPUs (AMD EPYC, Intel Xeon).", "HSE06 relaxation and single point, in our DFT code, 2 runs (161 atoms): 791 to 940 s each on 16 vCPUs (Intel Xeon).", "the whole cell's rough r²SCAN force constants, by finite differences, in our DFT code, 8 runs (161 atoms): 152 to 187 s each on one H100.", "HSE06 relaxation and single point, in our DFT code, 2 runs (161 atoms): 20 to 23 s each on one H100.", "rough r²SCAN bands, with their saddles and descents, in our DFT code, 7 runs (161 atoms): 786 to 2,565 s each on 8 vCPUs (AMD EPYC, Intel Xeon).", "single points in HSE06, DD-PBE0, HISS, with the search for lower states, in our DFT code, 2 runs (161 atoms): 42 to 205 s each on one H100.", "HSE06 saddle search and single point, in our DFT code (161 atoms): 25 s on one H100.", "single points in r²SCAN, HSE06, DD-PBE0, HISS, with the search for lower states, in our DFT code, 3 runs (161 atoms): 39 to 66 s each on one H100."]}